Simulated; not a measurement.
{"series": "Core-level shifts of the host's atoms around a guest on a site of Al next to Mg on a site of Al in wurtzite AlN", "what_changes": "the guest and the charge, and with them at times the shape or the kind of site", "about": "These values are gathered from the members' own records, and the series may have further members that aren't given here. A pair of members is compared in the methods that have both. The methods disagree on it if two put it in opposite orders, each by more than any stated margin, and it's otherwise too close to tell if one is within that margin. Signs are counted likewise. A percentage is null where the mean size is within the margin. Agreement between methods doesn't show that they're right.", "quantities": [{"quantity": "the N 1s shift of any N that is bonded to H, or else of the defect's own N, or else of the one whose bonds it changes most, or if our count of bonds finds none, of the one within 5.5 Å that has the largest initial-state shift, against its own site in the perfect crystal (or, if it's on none, the mean of the sites), in eV", "methods_and_checks": ["Each is a ΔSCF shift in VASP, with a whole core hole, on r²SCAN's structure in a cell of 160 sites, and is positive for a higher binding energy. A small v is a vacancy. This method missed its lab check: r²SCAN's shifts of hosts' atoms were a mean 56% off those measured for the same bonds at surfaces, at interfaces and in films, mostly too large at charged defects and too small at neutral ones, and its shifts of guests were 89% off. That of Si–H in silicon had the wrong sign, and no metal's line was checked."], "members": [{"member": "B_Al–Mg_Al(-1)", "note": "The N is on or near a site of its own, 1.6 Å from the nearest part of the defect, and has 1 B at 1.59 Å, 2 Al at 1.89 to 1.90 Å and 1 Mg at 2.07 Å.", "r²SCAN": -0.79, "HSE06": -0.79, "PBEsol": -0.74}, {"member": "Ga_Al–Mg_Al(-1)", "note": "The N is on or near a site of its own, 1.9 Å from the nearest part of the defect, and has 2 Al at 1.83 Å, 1 Ga at 1.91 Å and 1 Mg at 2.01 Å.", "r²SCAN": -1.09, "HSE06": -1.1, "PBEsol": -1.03}, {"member": "Ge_Al–Mg_Al(0)", "note": "The N is on or near a site of its own, 1.8 Å from the nearest part of the defect, and has 1 Ge at 1.83 Å, 2 Al at 1.88 to 1.89 Å and 1 Mg at 2.05 Å. Another N's initial-state shift in r²SCAN is the other way, -0.80 eV against this one's +0.31.", "r²SCAN": 0.18, "HSE06": 0.18, "PBEsol": 0.18}, {"member": "Hf_Al–Mg_Al(0)", "note": "The N is on or near a site of its own, 2.0 Å from the nearest part of the defect, and has 2 Al at 1.86 Å, 1 Hf at 1.98 Å and 1 Mg at 2.07 Å. Another N's initial-state shift in r²SCAN is the other way, +0.47 eV against this one's -0.13.", "r²SCAN": -0.36, "HSE06": -0.35, "PBEsol": -0.33}], "agreement": {"margin": 0.1, "all methods": {"on_each_member's_sign": {"agree": 4, "disagree": 0}, "on_each_pair's_order": {"agree": 6, "disagree": 0}}, "HSE06 against r²SCAN": {"on_each_member's_sign": {"agree": 4, "disagree": 0}, "on_each_pair's_order": {"agree": 6, "disagree": 0}, "mean_difference": 0.0, "mean_absolute_difference_as_percent_of_the_mean_size": 0.8, "mean_absolute_difference_in_changes_between_members_as_percent_of_their_mean_size": 1.4}, "PBEsol against r²SCAN": {"on_each_member's_sign": {"agree": 4, "disagree": 0}, "on_each_pair's_order": {"agree": 6, "disagree": 0}, "mean_difference": 0.035, "mean_absolute_difference_as_percent_of_the_mean_size": 5.8, "mean_absolute_difference_in_changes_between_members_as_percent_of_their_mean_size": 4.7}}}]}